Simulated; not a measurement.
{"material": "P6₃/mmc Cr₂AlC(0001) on C2/m As₂Te₃(001)", "family": "metals on semiconductors and insulators", "design": {"substrate": "As2Te3", "film": "Cr2AlC", "fit": 1}, "method": "One abrupt interface between two stoichiometric slabs in vacuum, at 0 K, with the film strained to the substrate. Indices are on the axes of each space group's standard setting. Each crystal was relaxed beforehand in r²SCAN+rVV10 in VASP. The learned potential PET-MAD ranked its faces and endings, and with D3 chose the arrangement, and but for magnetic metals and some other magnets set the film's thinning and inner displacements and each slab's far face, which DFT holds as they are. r²SCAN+rVV10 in our DFT code (PAW, 480 eV, dipole correction) relaxed up to 6 Å on each side of the interface, and the same atoms of each slab alone, for up to three pairs of endings. The values are those of the pair with the highest work of separation less the cost of its two cuts, which is the potential's less what the bare slabs gain in DFT. Band edges are those of the unstrained bulk crystals in HSE06, plus any spin–orbit shift from r²SCAN in VASP, lined up by the atoms' potentials in each slab's middle, and followed to the interface along any field there.", "check_against_measurements": {"summary": "The barriers were compared with published measurements on 249 pairs, whatever face was measured and with a pair's two barriers related by its measured gap, and were 0.45 eV off for electrons and 0.53 for holes (root mean square), with the largest misses on wide gaps. Their differences between two substrates under one metal beat predicting none, though for electrons only narrowly without the gaps of over 5 eV, but those between two metals on one substrate didn't: they were 0.44 eV off against 0.38, though 70% of those measured at 0.2 eV or more had the right sign. The works were compared with those of 62 pairs, mostly from liquid drops on ceramics or glass and then raised by 28% (the median by which the solid metals' calculated surface energies exceed their liquids' measured surface tensions), and were 0.76 J/m² too high on average, most of all on nitrides, SiC and diamond, and their differences were worse than predicting none (1.04 against 0.54 J/m²). The dipole is unchecked. Where two metals' barriers were calculated to differ by 0.65 eV or more, the measured difference was typically a third of that, so a ranking of metals is the calculation's, and may not hold in real contacts. The 25 electron barriers that were calculated at 0.6 eV or less, with 1.5 eV or more for holes, were 0.5 eV too low on average. About a fifth of the library was added after this comparison: most of its magnets, ordered alloys and semimetals, every crystal of over 24 atoms, and those with Pr, Nd or a noble gas. Eleven electron barriers with those metals, seven of them Cr's, were then 0.77 eV off, or 0.43 without Cr on BN, which was 2.2 eV too low. Three more were stopped unfinished.", "properties": {"electron barrier": {"bar": "missed, with an error in a change of substrate of 0.63 eV, against a bar of 0.40 and 1.31 for predicting no change", "least_change_taken_as_resolved": "0.65 eV"}, "hole barrier": {"bar": "missed, with an error in a change of substrate of 0.80 eV, against a bar of 0.40 and 1.71 for predicting no change", "least_change_taken_as_resolved": "0.8 eV"}}, "failed": {"a barrier's change between two metals on one substrate": "an error of 0.44 eV, against a bar of 0.40 and 0.38 for predicting no change", "work of separation": "an error in a change of 1.04 J/m², against a bar of 0.45 and 0.54 for predicting no change"}}, "known_limit": "Against measurements of liquid metals on crystals with a gap, this method's works of separation did worse than predicting no change. They are those of ideal, clean faces, and can be many times the measured ones, above all on diamond, SiC and nitrides. Our DFT code often warns that a k-mesh, which is shifted off Γ, lacks the crystal's symmetry. For 107 bulk crystals with that warning, the HSE06 gaps were within 0.1 eV of VASP's. Its effect on the slabs is untested.", "warnings": ["Spin–orbit coupling may close or invert As₂Te₃'s gap, which these edges don't allow for, so they may be out by a few tenths of an eV.", "Cr₂AlC is taken to have no magnetic order, and so has no spin here, whether or not r²SCAN would give it a moment.", "Nothing tests how far the two crystals would react in time, or whether this interface could be grown. Other faces, endings or oxygen contents can give very different values."], "caution": "Some of these results are doubtful; see the notes after them.", "substrate": {"formula": "As2Te3", "space_group": "C2/m", "lattice_lengths_A": [14.653, 4.022, 10.022], "face": "(001)", "cells_in_the_ending": 1, "outer_planes_before_relaxing": "As, Te at 1.0 Å, Te at 1.5 Å, As at 3.0 Å", "on_the_relaxed_bare_face": "each element's outermost atom lies at a depth of 0.0 Å for As and 0.8 Å for Te", "hse06_gap_eV": 0.67, "r2scan_rvv10_gap_without_spin_orbit_coupling_eV": 0.57, "spin_orbit_coupling_included": true, "bare_ionisation_energy_eV": 4.89, "bare_electron_affinity_eV": 4.23}, "film": {"formula": "Cr2AlC", "space_group": "P6_3/mmc", "lattice_lengths_A": [2.824, 2.824, 12.603], "face": "(0001)", "cells_in_the_ending": 1, "outer_planes_before_relaxing": "Cr, C at 1.1 Å, Cr at 2.1 Å", "on_the_relaxed_bare_face": "each element's outermost atom lies at a depth of 0.0 Å for Cr, 1.0 Å for C and 4.2 Å for Al", "note": "The lattice lengths are the unstrained crystal's, and the bare levels the strained film's.", "bare_work_function_eV": 4.74}, "fit": "13 cells of Cr₂AlC(0001) on 3 of As₂Te₃(001), with [4-510] along [1-10], in 88.4 Å² and 194 atoms; the film is strained by +2.4% and −3.9% in the plane and +0.3% along its normal", "values": {"electron_barrier_eV": -0.13, "hole_barrier_eV": 0.79, "work_of_separation_J_per_m2": 3.07, "shortest_distance_across_A": 2.33, "interface_dipole_eV": 0.64}, "standard_errors": {"electron_barrier_eV": 0.2, "hole_barrier_eV": 0.2, "interface_dipole_eV": 0.2}, "definitions": {"electron_barrier_eV": "The substrate's conduction edge less the Fermi level.", "hole_barrier_eV": "The Fermi level less the substrate's valence edge.", "work_of_separation_J_per_m2": "The energy to part the interface into two relaxed slabs, with the film still strained.", "shortest_distance_across_A": "The shortest distance between an atom of the substrate and one of the film.", "interface_dipole_eV": "How far joining raises the film's levels against the substrate's, from where a common vacuum level puts them.", "standard_errors": "Rough allowances for tied endings, a field in a slab, charge in r²SCAN's bands or a semimetal's gap on the k-mesh. They aren't statistical, and leave out the method's own error."}, "search": ["the learned potential PET-MAD, with D3's dispersion, relaxed 32 placings of 2 pairs of endings, and has a work of separation of 3.06 J/m² for this one", "As₂Te₃ ends, before relaxing and in one cell of its face, in As, Te at 1.0 Å, Te at 1.5 Å, As at 3.0 Å", "Cr₂AlC ends, before relaxing and in one cell of its face, in Cr, C at 1.1 Å, Cr at 2.1 Å"], "other_endings": [], "bonding": "shortest distance across 2.33 Å (Cr–As, the film's atom first); contacts within 1.17 times their covalent radii and 0.7 Å of both atoms' shortest: Cr–As 10.2 per nm² at 2.33–2.59 Å, Cr–Te 17.0 per nm² at 2.51–2.75 Å", "structure": {"cell_A": [[2.011, 7.327, 0.0], [-12.065, 0.0, 0.0], [0.0, 0.0, 56.0]], "symbols": "As Te Te As Te Te As Te Te As As Te Te As Te Te As Te Te As As Te Te As Te Te As Te Te As As Te Te As Te Te As Te Te As As Te Te As Te Te As Te Te As As Te Te As Te Te As Te Te As As Te Te As Te Te As Te Te As As Te Te As Te Te As Te Te As As Te Te As Te Te As Te Te As Al Cr C Cr Al Cr C Cr Al Cr C Cr Al Cr C Cr Al Cr C Cr Al Cr C Cr Al Cr C Cr Al Cr C Cr Al Cr C Cr Al Cr C Cr Al Cr C Cr Al Cr C Cr Al Cr C Cr Al Cr C Cr Al Cr C Cr Al Cr C Cr Al Cr C Cr Al Cr C Cr Al Cr C Cr Al Cr C Cr Al Cr C Cr Al Cr C Cr Al Cr C Cr Al Cr C Cr Al Cr C Cr Al Cr C Cr", "substrate_atoms": 90, "positions_from_the_learned_potential_A": [[-6.02, 6.98, 7.23], [-8.04, 2.1, 8.08], [-8.03, 5.91, 8.67], [-6.04, 1.3, 10.04], [-6.03, 3.81, 11.14], [-8.04, 0.3, 11.8], [-8.04, 2.82, 12.89], [-8.04, 5.44, 14.35], [-6.03, 1.92, 14.82], [-6.03, 4.35, 15.85], [-8.04, 0.54, 17.11], [-8.04, 2.98, 18.13], [-8.04, 6.78, 18.6], [-6.03, 2.07, 20.06], [-6.03, 4.61, 21.15], [-8.04, 1.1, 21.8], [-8.04, 3.63, 22.88], [-8.04, 6.25, 24.34], [-6.03, 2.73, 24.81], [-6.03, 5.16, 25.84], [-8.04, 1.35, 27.09], [-8.04, 3.79, 28.12], [-6.03, 0.26, 28.59], [-6.03, 2.88, 30.05], [-5.99, 5.44, 31.15], [-8.0, 1.93, 31.71], [-7.99, 4.74, 32.79], [-7.93, 7.28, 33.81], [-7.72, 3.39, 35.98], [-7.9, 6.68, 36.29], [-2.0, 6.98, 7.23], [-4.02, 2.1, 8.08], [-4.01, 5.91, 8.67], [-2.01, 1.3, 10.04], [-2.01, 3.81, 11.14], [-4.02, 0.3, 11.8], [-4.02, 2.82, 12.89], [-4.02, 5.44, 14.35], [-2.01, 1.92, 14.82], [-2.01, 4.35, 15.85], [-4.02, 0.54, 17.11], [-4.02, 2.98, 18.13], [-4.02, 6.78, 18.6], [-2.01, 2.07, 20.06], [-2.01, 4.61, 21.15], [-4.02, 1.1, 21.8], [-4.02, 3.63, 22.88], [-4.02, 6.25, 24.34], [-2.01, 2.73, 24.81], [-2.01, 5.16, 25.84], [-4.02, 1.35, 27.09], [-4.02, 3.79, 28.12], [-2.01, 0.26, 28.59], [-2.01, 2.88, 30.05], [-2.02, 5.48, 31.27], [-4.04, 2.03, 31.98], [-4.04, 4.49, 32.85], [-6.72, 0.01, 35.98], [-2.85, 1.52, 36.0], [-4.63, 4.01, 36.12], [-10.04, 6.98, 7.23], [0.0, 2.1, 8.08], [0.01, 5.91, 8.67], [-10.06, 1.3, 10.04], [-10.05, 3.81, 11.14], [-0.0, 0.3, 11.8], [-0.0, 2.82, 12.89], [-0.0, 5.44, 14.35], [-10.05, 1.92, 14.82], [-10.05, 4.35, 15.85], [-0.0, 0.54, 17.11], [-0.0, 2.98, 18.13], [0.0, 6.78, 18.6], [-10.05, 2.07, 20.06], [-10.05, 4.61, 21.15], [-0.0, 1.1, 21.8], [-0.0, 3.63, 22.88], [-0.0, 6.25, 24.34], [-10.05, 2.73, 24.81], [-10.05, 5.16, 25.84], [-0.0, 1.35, 27.09], [-0.0, 3.79, 28.12], [-10.05, 0.26, 28.59], [-10.05, 2.88, 30.05], [-10.1, 5.46, 31.25], [-0.06, 2.02, 31.9], [-0.04, 4.48, 32.8], [-1.85, 5.6, 35.96], [0.43, 2.11, 36.04], [-10.52, 5.04, 36.16], [-7.57, 0.97, 48.77], [-5.98, 1.16, 46.6], [-6.85, 2.49, 45.53], [-7.57, 1.0, 44.44], [-5.97, 1.21, 42.34], [-7.57, 0.97, 40.25], [-6.85, 2.48, 39.21], [-6.01, 1.11, 38.13], [-7.88, 6.61, 48.77], [-6.29, 6.8, 46.6], [-9.18, 0.8, 45.53], [-7.88, 6.64, 44.44], [-6.29, 6.84, 42.33], [-7.88, 6.62, 40.2], [-9.17, 0.79, 39.15], [-6.29, 6.83, 38.04], [-2.77, 1.54, 48.77], [-1.18, 1.73, 46.6], [-2.06, 3.06, 45.53], [-2.78, 1.57, 44.44], [-1.18, 1.77, 42.34], [-2.78, 1.57, 40.24], [-2.06, 3.06, 39.15], [-1.21, 1.74, 38.06], [-3.08, 7.17, 48.77], [-3.51, 0.04, 46.6], [-4.38, 1.37, 45.53], [-3.09, 7.2, 44.44], [-3.5, 0.09, 42.35], [-3.06, 7.22, 40.24], [-4.38, 1.36, 39.14], [-3.48, 0.02, 38.05], [-5.4, 5.48, 48.77], [-3.81, 5.67, 46.6], [-4.69, 7.0, 45.53], [-5.41, 5.51, 44.44], [-3.82, 5.73, 42.34], [-5.41, 5.53, 40.18], [-4.66, 6.97, 39.15], [-3.82, 5.61, 37.87], [-7.72, 3.79, 48.77], [-6.13, 3.98, 46.6], [-7.01, 5.31, 45.53], [-7.73, 3.82, 44.44], [-6.13, 4.04, 42.33], [-7.72, 3.88, 40.22], [-7.0, 5.31, 39.08], [-6.13, 3.92, 38.06], [-0.3, 0.41, 48.77], [-10.78, 0.6, 46.6], [0.42, 1.93, 45.53], [-0.3, 0.44, 44.44], [-10.77, 0.65, 42.33], [-0.3, 0.45, 40.21], [0.41, 1.95, 39.21], [-10.77, 0.64, 38.08], [-0.61, 6.05, 48.77], [0.98, 6.24, 46.6], [-1.91, 0.24, 45.53], [-0.61, 6.08, 44.44], [0.99, 6.29, 42.34], [-0.63, 6.11, 40.25], [-1.91, 0.24, 39.14], [0.98, 6.17, 38.12], [-2.93, 4.36, 48.77], [-1.34, 4.55, 46.6], [-2.21, 5.88, 45.53], [-2.93, 4.39, 44.44], [-1.34, 4.6, 42.34], [-2.95, 4.4, 40.22], [-2.24, 5.87, 39.16], [-1.31, 4.58, 38.16], [-5.25, 2.66, 48.77], [-3.66, 2.85, 46.6], [-4.53, 4.18, 45.53], [-5.25, 2.7, 44.44], [-3.65, 2.91, 42.34], [-5.23, 2.71, 40.23], [-4.53, 4.19, 39.15], [-3.67, 2.83, 38.08], [-10.2, 4.92, 48.77], [-8.61, 5.11, 46.6], [-9.48, 6.44, 45.53], [-10.2, 4.95, 44.44], [-8.6, 5.17, 42.35], [-10.15, 4.97, 40.25], [-9.48, 6.44, 39.11], [-8.64, 5.05, 37.9], [-0.45, 3.23, 48.77], [-10.93, 3.42, 46.6], [0.26, 4.75, 45.53], [-0.46, 3.26, 44.44], [-10.92, 3.47, 42.34], [-0.47, 3.25, 40.26], [0.27, 4.76, 39.24], [-10.93, 3.46, 38.12], [-10.04, 2.1, 48.77], [-8.45, 2.29, 46.6], [-9.33, 3.62, 45.53], [-10.05, 2.13, 44.44], [-8.44, 2.35, 42.34], [-10.04, 2.13, 40.24], [-9.33, 3.61, 39.17], [-8.41, 2.31, 38.14]], "relaxed_positions_A": [[-6.02, 6.98, 7.23], [-8.04, 2.1, 8.08], [-8.03, 5.91, 8.67], [-6.04, 1.3, 10.04], [-6.03, 3.81, 11.14], [-8.04, 0.3, 11.8], [-8.04, 2.82, 12.89], [-8.04, 5.44, 14.35], [-6.03, 1.92, 14.82], [-6.03, 4.35, 15.85], [-8.04, 0.54, 17.11], [-8.04, 2.98, 18.13], [-8.04, 6.78, 18.6], [-6.03, 2.07, 20.06], [-6.03, 4.61, 21.15], [-8.04, 1.1, 21.8], [-8.04, 3.63, 22.88], [-8.04, 6.25, 24.34], [-6.03, 2.73, 24.81], [-6.03, 5.16, 25.84], [-8.04, 1.35, 27.09], [-8.04, 3.79, 28.12], [-6.03, 0.26, 28.59], [-6.03, 2.88, 30.05], [-6.02, 5.49, 31.08], [-8.0, 1.97, 31.72], [-7.98, 4.82, 32.72], [-7.96, 7.35, 33.76], [-7.72, 3.44, 35.98], [-7.87, 6.7, 36.26], [-2.0, 6.98, 7.23], [-4.02, 2.1, 8.08], [-4.01, 5.91, 8.67], [-2.01, 1.3, 10.04], [-2.01, 3.81, 11.14], [-4.02, 0.3, 11.8], [-4.02, 2.82, 12.89], [-4.02, 5.44, 14.35], [-2.01, 1.92, 14.82], [-2.01, 4.35, 15.85], [-4.02, 0.54, 17.11], [-4.02, 2.98, 18.13], [-4.02, 6.78, 18.6], [-2.01, 2.07, 20.06], [-2.01, 4.61, 21.15], [-4.02, 1.1, 21.8], [-4.02, 3.63, 22.88], [-4.02, 6.25, 24.34], [-2.01, 2.73, 24.81], [-2.01, 5.16, 25.84], [-4.02, 1.35, 27.09], [-4.02, 3.79, 28.12], [-2.01, 0.26, 28.59], [-2.01, 2.88, 30.05], [-2.0, 5.52, 31.14], [-3.99, 2.09, 31.94], [-3.89, 4.58, 32.74], [-6.72, -0.01, 35.95], [-2.83, 1.52, 36.01], [-4.64, 4.01, 36.11], [-10.04, 6.98, 7.23], [0.0, 2.1, 8.08], [0.01, 5.91, 8.67], [-10.06, 1.3, 10.04], [-10.05, 3.81, 11.14], [-0.0, 0.3, 11.8], [0.0, 2.82, 12.89], [0.0, 5.44, 14.35], [-10.05, 1.92, 14.82], [-10.05, 4.35, 15.85], [0.0, 0.54, 17.11], [0.0, 2.98, 18.13], [0.0, 6.78, 18.6], [-10.05, 2.07, 20.06], [-10.05, 4.61, 21.15], [0.0, 1.1, 21.8], [0.0, 3.63, 22.88], [0.0, 6.25, 24.34], [-10.05, 2.73, 24.81], [-10.05, 5.16, 25.84], [0.0, 1.35, 27.09], [0.0, 3.79, 28.12], [-10.05, 0.26, 28.59], [-10.05, 2.88, 30.05], [-10.06, 5.5, 31.15], [-0.04, 2.05, 31.87], [-0.03, 4.55, 32.69], [-1.85, 5.61, 35.93], [0.46, 2.09, 36.04], [-10.53, 5.04, 36.16], [-7.57, 0.96, 48.7], [-5.98, 1.15, 46.53], [-6.86, 2.48, 45.46], [-7.57, 0.99, 44.37], [-5.97, 1.21, 42.3], [-7.58, 0.95, 40.22], [-6.86, 2.46, 39.16], [-6.0, 1.11, 38.12], [-7.88, 6.6, 48.7], [-6.29, 6.79, 46.53], [-9.18, 0.79, 45.46], [-7.88, 6.63, 44.37], [-6.29, 6.84, 42.29], [-7.88, 6.61, 40.18], [-9.18, 0.8, 39.11], [-6.3, 6.83, 38.01], [-2.77, 1.52, 48.7], [-1.19, 1.71, 46.53], [-2.06, 3.04, 45.46], [-2.78, 1.56, 44.37], [-1.18, 1.77, 42.3], [-2.78, 1.55, 40.21], [-2.06, 3.05, 39.13], [-1.2, 1.74, 38.03], [-3.08, 7.16, 48.7], [-3.51, 0.02, 46.53], [-4.38, 1.35, 45.46], [-3.09, 7.19, 44.37], [-3.5, 0.1, 42.3], [-3.08, 7.18, 40.22], [-4.39, 1.33, 39.13], [-3.48, 0.03, 38.03], [-5.4, 5.47, 48.7], [-3.82, 5.66, 46.53], [-4.69, 6.99, 45.46], [-5.41, 5.5, 44.37], [-3.82, 5.72, 42.29], [-5.42, 5.5, 40.15], [-4.66, 6.96, 39.11], [-3.8, 5.62, 37.83], [-7.72, 3.78, 48.7], [-6.14, 3.97, 46.53], [-7.01, 5.3, 45.46], [-7.73, 3.81, 44.37], [-6.12, 4.04, 42.28], [-7.73, 3.84, 40.19], [-6.99, 5.31, 39.06], [-6.15, 3.91, 38.04], [-0.3, 0.4, 48.7], [-10.78, 0.59, 46.53], [0.41, 1.92, 45.46], [-0.3, 0.43, 44.37], [-10.77, 0.64, 42.29], [-0.31, 0.43, 40.19], [0.4, 1.93, 39.17], [-10.77, 0.61, 38.05], [-0.61, 6.03, 48.7], [0.98, 6.22, 46.53], [-1.91, 0.23, 45.46], [-0.61, 6.06, 44.37], [0.99, 6.29, 42.3], [-0.64, 6.08, 40.23], [-1.91, 0.23, 39.1], [0.99, 6.16, 38.13], [-2.93, 4.34, 48.7], [-1.34, 4.53, 46.53], [-2.22, 5.86, 45.46], [-2.93, 4.37, 44.37], [-1.35, 4.6, 42.3], [-2.97, 4.37, 40.18], [-2.23, 5.86, 39.12], [-1.33, 4.56, 38.15], [-5.25, 2.65, 48.7], [-3.66, 2.84, 46.53], [-4.54, 4.17, 45.46], [-5.25, 2.68, 44.37], [-3.65, 2.91, 42.29], [-5.25, 2.68, 40.19], [-4.54, 4.18, 39.1], [-3.67, 2.82, 38.06], [-10.2, 4.91, 48.7], [-8.61, 5.1, 46.53], [-9.49, 6.43, 45.46], [-10.2, 4.94, 44.37], [-8.59, 5.17, 42.3], [-10.17, 4.95, 40.23], [-9.49, 6.42, 39.11], [-8.62, 5.1, 37.91], [-0.45, 3.22, 48.7], [-10.93, 3.4, 46.53], [0.26, 4.73, 45.46], [-0.46, 3.25, 44.37], [-10.93, 3.47, 42.3], [-0.48, 3.23, 40.24], [0.27, 4.75, 39.2], [-10.95, 3.44, 38.1], [-10.04, 2.09, 48.7], [-8.46, 2.28, 46.53], [-9.33, 3.61, 45.46], [-10.05, 2.12, 44.37], [-8.44, 2.35, 42.29], [-10.05, 2.11, 40.22], [-9.33, 3.6, 39.14], [-8.43, 2.32, 38.14]], "largest_force_eV_per_A": 0.063}, "notes_on_the_results": {"warnings": ["The Fermi level has reached r²SCAN's own conduction band, whose carriers hold it back, so the barriers are less sure. The edges are read just behind the relaxed atoms.", "A negative barrier's size isn't reliable, since the edges were corrected after the charge had settled, and the k-mesh misses the band's extremum. It means that there is little or no barrier, and that the other is about the gap.", "The joined cell has rearranged, moving an atom of As in As₂Te₃ by 3.3 Å, and another search could end elsewhere.", "The crystals have begun to react or mix, and the values include that. These atoms have lost at least half of their shortest bonds to their own crystal, and are bonded to the other: 1 Te of As₂Te₃ (from As to Cr)."]}, "run_times": ["structure search with the learned potential PET-MAD and D3 (194 atoms): 315 s on 16 vCPUs (AMD EPYC).", "r²SCAN+rVV10 potentials and edges of a bulk crystal in our DFT code (10 atoms): 6 s on 16 vCPUs (AMD EPYC).", "HSE06 band edges of a bulk crystal in our DFT code (10 atoms): 19 s on 16 vCPUs (AMD EPYC).", "r²SCAN+rVV10 relaxation of a slab in our DFT code, 3 runs (90 to 194 atoms): 77 to 987 s each on 16 vCPUs (AMD EPYC).", "r²SCAN+rVV10 single point of a slab in our DFT code, 3 runs (90 to 194 atoms): 90 to 825 s each on 16 vCPUs (AMD EPYC)."]}